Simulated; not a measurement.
{"series": "The Σ29 (520)[001] symmetric tilt boundary in diamond crystals", "what_changes": "the crystal", "about": "These values are gathered from the members' own records, and the series may have further members that aren't given here. A pair of members is compared in the methods that have both. The methods disagree on it if two put it in opposite orders, each by more than any stated margin, and it's otherwise too close to tell if one is within that margin. Signs are counted likewise. A percentage is null where the mean size is within the margin. Agreement between methods doesn't show that they're right.", "quantities": [{"quantity": "the boundary's energy, in J/m²", "methods_and_checks": [{"for": ["C", "Si"], "about": "DFT at 0 K in the DFT code, on the lowest form that a search with potentials found, but for any that was set aside. r²SCAN relaxed it, and HSE06 and PBEsol are single points, scaled to their own bulk volumes. The parted faces keep the boundary's repeat, with no larger reconstruction, and may keep part of the boundary. A larger repeat or a further search may find a weaker cut. Our energies of semiconductors' boundaries have no lab check, as we found no usable measurement in Si or Ge."}, {"for": ["Ge"], "about": "DFT at 0 K in the DFT code, on the lowest form that a search with potentials found, but for any that was set aside. r²SCAN relaxed it, and HSE06 and PBEsol are single points, scaled to their own bulk volumes. The parted faces keep the boundary's repeat, or a small multiple of it, with no larger reconstruction, and may keep part of the boundary. A larger repeat or a further search may find a weaker cut. Our energies of semiconductors' boundaries have no lab check, as we found no usable measurement in Si or Ge."}], "members": [{"member": "C", "r²SCAN": 3.418, "HSE06": 3.473, "PBEsol": 3.256}, {"member": "Ge", "note": "The grains are distorted even in their middles (an atom's neighbours lie up to 0.14 Å from their places), so the two boundaries interact. ", "r²SCAN": 0.449, "HSE06": 0.431, "PBEsol": 0.372}, {"member": "Si", "r²SCAN": 0.54, "HSE06": 0.529, "PBEsol": 0.44}], "agreement": {"margin": 0.02, "all methods": {"on_each_member's_sign": {"agree": 3, "disagree": 0}, "on_each_pair's_order": {"agree": 3, "disagree": 0}}, "HSE06 against r²SCAN": {"on_each_member's_sign": {"agree": 3, "disagree": 0}, "on_each_pair's_order": {"agree": 3, "disagree": 0}, "mean_difference": 0.00867, "mean_absolute_difference_as_percent_of_the_mean_size": 1.9, "mean_absolute_difference_in_changes_between_members_as_percent_of_their_mean_size": 2.5}, "PBEsol against r²SCAN": {"on_each_member's_sign": {"agree": 3, "disagree": 0}, "on_each_pair's_order": {"agree": 3, "disagree": 0}, "mean_difference": -0.113, "mean_absolute_difference_as_percent_of_the_mean_size": 7.7, "mean_absolute_difference_in_changes_between_members_as_percent_of_their_mean_size": 2.9}}}, {"quantity": "the work of separation, in J/m²", "methods_and_checks": [{"for": ["C", "Si"], "about": "DFT at 0 K in the DFT code, on the lowest form that a search with potentials found, but for any that was set aside. r²SCAN relaxed it, and HSE06 and PBEsol are single points, scaled to their own bulk volumes. The parted faces keep the boundary's repeat, with no larger reconstruction, and may keep part of the boundary. A larger repeat or a further search may find a weaker cut. Our energies of semiconductors' boundaries have no lab check, as we found no usable measurement in Si or Ge."}, {"for": ["Ge"], "about": "DFT at 0 K in the DFT code, on the lowest form that a search with potentials found, but for any that was set aside. r²SCAN relaxed it, and HSE06 and PBEsol are single points, scaled to their own bulk volumes. The parted faces keep the boundary's repeat, or a small multiple of it, with no larger reconstruction, and may keep part of the boundary. A larger repeat or a further search may find a weaker cut. Our energies of semiconductors' boundaries have no lab check, as we found no usable measurement in Si or Ge."}], "members": [{"member": "C", "r²SCAN": 8.13, "HSE06": 8.61, "PBEsol": 8.46}, {"member": "Ge", "note": "The grains are distorted even in their middles (an atom's neighbours lie up to 0.14 Å from their places), so the two boundaries interact. ", "r²SCAN": 1.87, "HSE06": 1.82, "PBEsol": 1.7}, {"member": "Si", "r²SCAN": 2.72, "HSE06": 2.71, "PBEsol": 2.56}], "agreement": {"margin": 0.04, "all methods": {"on_each_member's_sign": {"agree": 3, "disagree": 0}, "on_each_pair's_order": {"agree": 3, "disagree": 0}}, "HSE06 against r²SCAN": {"on_each_member's_sign": {"agree": 3, "disagree": 0}, "on_each_pair's_order": {"agree": 3, "disagree": 0}, "mean_difference": 0.14, "mean_absolute_difference_as_percent_of_the_mean_size": 4.2, "mean_absolute_difference_in_changes_between_members_as_percent_of_their_mean_size": 8.5}, "PBEsol against r²SCAN": {"on_each_member's_sign": {"agree": 3, "disagree": 0}, "on_each_pair's_order": {"agree": 3, "disagree": 0}, "mean_difference": 0.0, "mean_absolute_difference_as_percent_of_the_mean_size": 5.2, "mean_absolute_difference_in_changes_between_members_as_percent_of_their_mean_size": 8.0}}}, {"quantity": "the excess volume, in Å³/Å²", "methods_and_checks": [{"for": ["C", "Si"], "about": "DFT at 0 K in the DFT code, on the lowest form that a search with potentials found, but for any that was set aside. r²SCAN relaxed it, and HSE06 and PBEsol are single points, scaled to their own bulk volumes. The parted faces keep the boundary's repeat, with no larger reconstruction, and may keep part of the boundary. A larger repeat or a further search may find a weaker cut. Our energies of semiconductors' boundaries have no lab check, as we found no usable measurement in Si or Ge."}, {"for": ["Ge"], "about": "DFT at 0 K in the DFT code, on the lowest form that a search with potentials found, but for any that was set aside. r²SCAN relaxed it, and HSE06 and PBEsol are single points, scaled to their own bulk volumes. The parted faces keep the boundary's repeat, or a small multiple of it, with no larger reconstruction, and may keep part of the boundary. A larger repeat or a further search may find a weaker cut. Our energies of semiconductors' boundaries have no lab check, as we found no usable measurement in Si or Ge."}], "members": [{"member": "C", "r²SCAN": 0.11}, {"member": "Ge", "note": "The grains are distorted even in their middles (an atom's neighbours lie up to 0.14 Å from their places), so the two boundaries interact. ", "r²SCAN": 0.12}, {"member": "Si", "r²SCAN": 0.09}]}]}